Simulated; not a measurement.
{"property": "binding of a point defect to a dislocation", "host": "Au", "host_structure": "fcc", "dislocation": "1/2⟨110⟩ edge dislocation", "burgers_vector": "1/2⟨110⟩, 2.89 Å long", "line": "⟨112⟩", "glide_plane": "{111}", "defect": "Nb in place of Au", "series": ["Substitutes for Au, and its vacancy, at the 1/2⟨110⟩ edge dislocation in Au, by defect", "Nb in place of Au at the dislocations of Au, by dislocation", "Substitutional Nb at the 1/2⟨110⟩ edge dislocation in fcc elements, by host"], "definition": "The defect's energy in the perfect crystal less that at its best place found at the core, each over the same cell without it, so that a positive value means attraction. The defect is defined by the atoms added and removed, and may take any shape.", "cell": "A periodic cell of 744 atoms, 10.0 Å long along the line, has two straight dislocations of opposite sign. Each lies 26 Å from the nearest other, and the cell was strained to cancel its mean normal stresses across the line, which leaves shear stresses of up to 0.5 GPa. Like dislocations repeat every 45 Å on a glide plane, which makes a split or spread core narrower than a lone one. One dislocation takes the defect.", "method": "Plane-wave PAW DFT in our DFT code, at 0 K, with no vibrations or spin–orbit coupling. Every run has a cutoff of 330 eV (the middle of its fade, and below the program's default for many elements), with our DFT code's larger frozen core for Au, and Gaussian smearing of 0.25 eV. PBEsol relaxed the structures, at its own lattice. The values in r²SCAN and RPBE are single points on those, scaled to each one's own volume. Each supercell's energy follows our DFT code's search for lower electronic states, magnetic ones included. The reference is a perfect supercell of 288 atoms with the same length along the line. Forces are under 0.02 eV/Å, with the atoms over 12 Å across the line from the defect held, on a 1×1×2 k-mesh that is shifted by a quarter step. Half-shifted meshes of 2×2×6 and 3×3×6 in the two cells, run from the same moments with no new search, change PBEsol's binding by +0.01 eV, which is added to each method's value. They also decide between places within 0.08 eV.", "search": "At the core the learned potential PET-MAD made 38 relaxations, from unlike sites and from random leaps. DFT relaxed 6 structures: the lowest of those and some sites picked for their strain or bonding. The perfect crystal was searched likewise, with 1 in DFT.", "known_errors": "This kind of calculation narrowly missed its check against measurements. r²SCAN gave 9 of 13 bindings within a factor of 1.5 (median error 18%), while H in Al, N in Fe, O in Ta and Ag in Al were 36 to 70% too weak. Differences between like cases had 13 of 16 signs right, but a median error of 53%, where 50% was allowed. That covers only the hosts Al, Fe, Ni, Cu, Ag, Ta and W. In a test with embedded-atom potentials, this cell bound a vacancy 16% more strongly in Al and 26% more strongly in Cu than a cell over twice as wide. In 5 DFT repeats, a line at least half as long again changed the binding by 0.015 eV (3%) on average. In 11 random cases, a search twice as wide and from another seed changed none by over 0.03 eV (3%). On nine bindings in Al, Cu, Mo and W, eight of them in smaller cells, r²SCAN in VASP differed by 0.012 eV (2%) on average, and by at most 0.035 eV (9%). On 27 in Al, Nb and Ta it differed by 0.029 eV (4%) on average, and most for Fe, whose moments differed too: by 0.12 eV (14%) in Ta, and by 0.23 eV in Nb, where our DFT code found no binding. In 58 tests of r²SCAN, PBEsol and RPBE on small cells, these settings gave forces within 0.5% of those at 600 eV with the default cores.", "doubts": ["Some of these results are doubtful; see the notes after them."], "binding_energy_eV": {"PBEsol": -0.06, "r²SCAN": -0.01, "RPBE": -0.01}, "agreement": "At least one is within 0.03 eV of zero, so the sign is unsure. They span 0.05 eV, or 188% of their mean size.", "by_place": {"about": "PBEsol's binding at each unlike place that it relaxed, on the relaxations' mesh, plus the finer meshes' change of the best place's binding. So the other rows can be 0.1 eV off.", "columns": ["x from the core's middle (Å)", "y", "the clean site's volume (% over the crystal's)", "nearest atoms", "binding (eV)"], "rows": [[0.0, -0.9, -1.0, "12 Au at 2.75–2.94 Å", -0.06], [15.3, -0.4, 0.0, "12 Au at 2.84–2.88 Å", 0.03, "between the dislocations"], [-1.4, -0.9, -1.1, "12 Au at 2.75–3.02 Å", -0.06], [-5.5, -0.8, -1.3, "11 Au at 2.74–2.89 Å", -0.09], [-4.2, -0.9, -1.4, "12 Au at 2.75–3.36 Å", -0.1], [-4.7, 1.5, 5.3, "13 Au at 2.77–3.36 Å", -0.11]]}, "structures_in_PBEsol": {"about": "Of the main states. Atoms are given in Å from the guest, with z along the line, and at the core y normal to {111}. The crystal's nearest neighbours are 2.89 Å apart. A Löwdin charge depends on its basis, and suits only a comparison of the two places.", "clean_core": {"atoms_unlike_the_crystal's_by_common_neighbour_analysis_in_5.00_ang_of_line": {"hcp": 10, "other": 9}}, "at_the_core": {"ang_from_the_core's_middle": 0.9, "side": "the extra half-plane's (compressed)", "clean_site's_Voronoi_volume_percent_over_the_crystal's": -1.0, "nearest_atoms": "12 Au at 2.75–2.94 Å", "ang_off_its_site": 0.05, "host_atoms_that_moved_over_0.3_bonds": 0, "Lowdin_charge_e": -0.12, "moment_added_to_the_cell_muB": 0.0, "atoms": ["Nb 0.00 0.00 0.00", "Au -2.75 0.01 0.04", "Au 2.76 0.01 0.03", "Au 0.00 2.36 1.54", "Au -1.38 0.02 2.47", "Au 1.38 0.02 2.47", "Au -1.37 0.01 -2.48", "Au 1.37 0.01 -2.48", "Au -1.40 -2.39 -0.74", "Au 1.39 -2.39 -0.74", "Au 1.47 2.35 -0.95", "Au -1.47 2.36 -0.95", "Au 0.00 -2.38 1.72", "Au 0.00 -2.43 -3.27", "Au -2.82 -2.43 1.80", "Au 2.81 -2.44 1.80", "Au 3.15 2.39 1.47", "Au -3.16 2.41 1.46", "Au 0.00 2.39 -3.51"]}, "in_the_perfect_crystal": {"nearest_atoms": "12 Au at 2.85–2.86 Å", "ang_off_its_site": 0.01, "host_atoms_that_moved_over_0.3_bonds": 0, "Lowdin_charge_e": -0.1, "moment_added_to_the_cell_muB": 0.0, "atoms": ["Nb 0.00 0.00 0.00", "Au 0.00 -2.33 1.64", "Au -1.42 0.00 2.47", "Au 2.85 0.00 0.00", "Au 1.43 -2.33 -0.83", "Au -1.42 2.33 0.83", "Au 0.00 2.33 -1.64", "Au -2.86 0.00 0.00", "Au 1.42 0.00 -2.48", "Au 1.43 0.00 2.48", "Au -1.43 -2.33 -0.83", "Au -1.43 0.00 -2.48", "Au 1.43 2.34 0.83", "Au -2.91 -2.37 1.67", "Au 2.91 -2.37 1.67", "Au -2.91 2.37 -1.68", "Au 2.91 2.37 -1.68", "Au 0.00 2.37 3.36", "Au 0.00 -2.37 -3.36"]}}, "notes_on_the_results": {"doubts": ["The defect is hardly bound or is repelled, so the value is only that of the best place tried, 1 Å from the core's middle, and would tend to zero farther out."]}, "run_times": ["PBEsol relaxation of the host alone in the dipole's cell, with a search for lower electronic states, in our DFT code (744 atoms): 308 s on one H100.", "a search of a defect's sites and shapes, with the learned potential PET-MAD, 2 runs (288 to 744 atoms): 161 to 174 s each on 16 vCPUs (AMD EPYC 9755).", "PBEsol relaxation of the defect in the dipole's cell, with a search for lower electronic states, in our DFT code, 6 runs (744 atoms): 269 to 297 s each on one H100.", "PBEsol single point of the host alone in the dipole's cell, on a finer mesh, in our DFT code (744 atoms): 249 s on one H100.", "PBEsol single point of the defect in the dipole's cell, on a finer mesh, in our DFT code, 3 runs (744 atoms): 179 to 301 s each on one H100.", "r²SCAN single point of the defect in the dipole's cell, with a search for lower electronic states, in our DFT code (744 atoms): 493 s on one H100.", "r²SCAN single point of the host alone in the dipole's cell, with a search for lower electronic states, in our DFT code (744 atoms): 338 s on one H100.", "RPBE single point of the defect in the dipole's cell, with a search for lower electronic states, in our DFT code (744 atoms): 279 s on one H100.", "RPBE single point of the host alone in the dipole's cell, with a search for lower electronic states, in our DFT code (744 atoms): 200 s on one H100.", "PBEsol relaxation of the host alone in the perfect supercell, with a search for lower electronic states, in our DFT code (288 atoms): 30 s on one H100.", "PBEsol relaxation of the defect in the perfect supercell, with a search for lower electronic states, in our DFT code (288 atoms): 40 s on one H100.", "PBEsol single point of the host alone in the perfect supercell, on a finer mesh, in our DFT code (288 atoms): 30 s on one H100.", "PBEsol single point of the defect in the perfect supercell, on a finer mesh, in our DFT code (288 atoms): 34 s on one H100.", "r²SCAN single point of the defect in the perfect supercell, with a search for lower electronic states, in our DFT code (288 atoms): 69 s on one H100.", "r²SCAN single point of the host alone in the perfect supercell, with a search for lower electronic states, in our DFT code (288 atoms): 42 s on one H100.", "RPBE single point of the defect in the perfect supercell, with a search for lower electronic states, in our DFT code (288 atoms): 39 s on one H100.", "RPBE single point of the host alone in the perfect supercell, with a search for lower electronic states, in our DFT code (288 atoms): 31 s on one H100."]}